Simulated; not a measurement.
{"series": "Selective deposition: HfCl₄ [hafnium tetrachloride] on a layer of hexyne [3-hexyne] on each surface", "what_changes": "the surface", "about": "These values are gathered from the members' own records, and the series may have further members that aren't given here. A pair of members is compared in the methods that have both. The methods disagree on it if two put it in opposite orders, each by more than any stated margin, and it's otherwise too close to tell if one is within that margin. Signs are counted likewise. A percentage is null where the mean size is within the margin. Agreement between methods doesn't show that they're right.", "quantities": [{"quantity": "the whole precursor's adsorption energy on the full layer, in eV", "methods_and_checks": ["Plane-wave PAW DFT on slabs in the DFT code. Learned potentials proposed the structures, r²SCAN+rVV10 converged them, and any other method is a single point on those. Energies have no zero-point terms. Each member has the fastest of its searched reactions, by transition-state theory at 250 °C and 10 Pa, so the sort can change along the series. A product can fall back until its by-product leaves, or until a further step uses it up, which is assumed to take a second. An H atom that splits off an arriving molecule on a metal is assumed not to return. The layer is one packing in a small periodic cell, on an ideal slab, and a missing molecule repeats in every cell. A real layer has a range of gaps, and boundaries and dirt, and can spread aside to make room. A co-reactant can also change it, as by hydrolysing a silane's remaining ligands. So these numbers don't say whether a real film grows. No barrier in a layer has been checked against a measurement. Forty cases on layers were searched again, from another seed and with twice the effort. In r²SCAN+rVV10, 76 bound states moved by 0.06 eV on average (5% of the binding), and three were lower by 0.2 to 0.9 eV. 126 reactions' tops moved by 0.15 eV (13% of their mean distance from the gas's level): 12 were lower by 0.2 to 1.3 eV, and 14 higher by 0.2 to 1.0. So the fastest rate at 250 °C moved over a hundredfold on 17 of 75 faces. Both searches share their potentials and their rules for sites, and can miss the same path. These are calculated steps on ideal slabs, and no forecast of whether or where a film grows, even where the methods agree. A rule that we built on such steps called 22 of 50 published cases of selective deposition rightly (44%), where always saying “no selectivity” gets 25."], "members": [{"member": "Cu₂O(100) with 5.6 bridging OH per nm² (a model of copper's native oxide)", "note": "It binds more strongly beyond a barrier to its entry.", "r²SCAN+rVV10": -1.5, "rev-vdW-DF2": -0.83, "optB88-vdW": -1.06, "HSE06-D3(BJ)": -1.39}, {"member": "TiN(111), with a full layer of O in the places of the next N, and H on one O in three", "note": "Our oxidised TiN ends in a closed, ordered layer, in which each O is bonded to three Ti, with no terminal OH or open Ti. In r²SCAN+rVV10 at 250 °C, eight inhibitors reacted 3 to 26 decades more slowly on it than on our amorphous TiO₂, so a real, disordered oxide on TiN may be far more reactive.", "r²SCAN+rVV10": -0.44, "rev-vdW-DF2": -0.38, "optB88-vdW": -0.56}, {"member": "a disordered RuO₂ layer on Ru(0001), with 3.8 OH per nm² (a model of ruthenium's native oxide)", "r²SCAN+rVV10": -2.81, "rev-vdW-DF2": -2.13, "optB88-vdW": -2.39}, {"member": "amorphous HfO₂ with 6.7 OH per nm²", "r²SCAN+rVV10": -1.57, "rev-vdW-DF2": -1.07, "optB88-vdW": -1.4, "HSE06-D3(BJ)": -1.6, "ωB97M-V": -1.99}, {"member": "amorphous Ta₂O₅ with 4.7 OH per nm²", "r²SCAN+rVV10": -0.38, "rev-vdW-DF2": -0.29, "optB88-vdW": -0.49, "HSE06-D3(BJ)": -0.44}, {"member": "amorphous TiO₂ with 4.1 OH per nm²", "r²SCAN+rVV10": -1.92, "rev-vdW-DF2": -1.58, "optB88-vdW": -1.84, "HSE06-D3(BJ)": -2.11}, {"member": "amorphous WO₃ with 4.1 OH per nm² (a model of tungsten's native oxide)", "r²SCAN+rVV10": -0.61, "rev-vdW-DF2": -0.34, "optB88-vdW": -0.63, "HSE06-D3(BJ)": -0.57}, {"member": "bare C54-TiSi₂(001)", "r²SCAN+rVV10": -0.45, "rev-vdW-DF2": -0.37, "optB88-vdW": -0.55}, {"member": "bare Co(0001)", "r²SCAN+rVV10": -0.42, "rev-vdW-DF2": -0.36, "optB88-vdW": -0.53}, {"member": "bare Cu(111)", "r²SCAN+rVV10": -0.96, "rev-vdW-DF2": -0.65, "optB88-vdW": -0.9}, {"member": "bare Mo(110)", "r²SCAN+rVV10": -0.52, "rev-vdW-DF2": -0.43, "optB88-vdW": -0.61}, {"member": "bare Pt(111)", "r²SCAN+rVV10": -0.52, "rev-vdW-DF2": -0.44, "optB88-vdW": -0.63}, {"member": "bare Ru(0001)", "r²SCAN+rVV10": -0.49, "rev-vdW-DF2": -0.4, "optB88-vdW": -0.58}, {"member": "bare TiN(100)", "r²SCAN+rVV10": -0.45, "rev-vdW-DF2": -0.35, "optB88-vdW": -0.55}, {"member": "bare W(110)", "r²SCAN+rVV10": -0.48, "rev-vdW-DF2": -0.4, "optB88-vdW": -0.58}, {"member": "bare cubic TaN(100), distorted", "note": "Our TaN(100) has only three planes, which may be too few. ", "r²SCAN+rVV10": -0.5, "rev-vdW-DF2": -0.42, "optB88-vdW": -0.6}]}, {"quantity": "the energy of the fastest reaction's top on the full layer, from the reactants, in eV"}, {"quantity": "the whole precursor's adsorption energy on the layer with one molecule missing, in eV", "methods_and_checks": ["Plane-wave PAW DFT on slabs in the DFT code. Learned potentials proposed the structures, r²SCAN+rVV10 converged them, and any other method is a single point on those. Energies have no zero-point terms. Each member has the fastest of its searched reactions, by transition-state theory at 250 °C and 10 Pa, so the sort can change along the series. A product can fall back until its by-product leaves, or until a further step uses it up, which is assumed to take a second. An H atom that splits off an arriving molecule on a metal is assumed not to return. The layer is one packing in a small periodic cell, on an ideal slab, and a missing molecule repeats in every cell. A real layer has a range of gaps, and boundaries and dirt, and can spread aside to make room. A co-reactant can also change it, as by hydrolysing a silane's remaining ligands. So these numbers don't say whether a real film grows. No barrier in a layer has been checked against a measurement. Forty cases on layers were searched again, from another seed and with twice the effort. In r²SCAN+rVV10, 76 bound states moved by 0.06 eV on average (5% of the binding), and three were lower by 0.2 to 0.9 eV. 126 reactions' tops moved by 0.15 eV (13% of their mean distance from the gas's level): 12 were lower by 0.2 to 1.3 eV, and 14 higher by 0.2 to 1.0. So the fastest rate at 250 °C moved over a hundredfold on 17 of 75 faces. Both searches share their potentials and their rules for sites, and can miss the same path. These are calculated steps on ideal slabs, and no forecast of whether or where a film grows, even where the methods agree. A rule that we built on such steps called 22 of 50 published cases of selective deposition rightly (44%), where always saying “no selectivity” gets 25."], "members": [{"member": "Cu₂O(100) with 5.6 bridging OH per nm² (a model of copper's native oxide)", "r²SCAN+rVV10": -1.43, "rev-vdW-DF2": -0.95, "optB88-vdW": -1.22, "HSE06-D3(BJ)": -1.2}, {"member": "TiN(111), with a full layer of O in the places of the next N, and H on one O in three", "note": "Our oxidised TiN ends in a closed, ordered layer, in which each O is bonded to three Ti, with no terminal OH or open Ti. In r²SCAN+rVV10 at 250 °C, eight inhibitors reacted 3 to 26 decades more slowly on it than on our amorphous TiO₂, so a real, disordered oxide on TiN may be far more reactive.", "r²SCAN+rVV10": -0.57, "rev-vdW-DF2": -0.46, "optB88-vdW": -0.69}, {"member": "amorphous HfO₂ with 6.7 OH per nm²", "r²SCAN+rVV10": -1.82, "rev-vdW-DF2": -1.43, "optB88-vdW": -1.72, "HSE06-D3(BJ)": -2.0, "ωB97M-V": -2.07}, {"member": "amorphous Ta₂O₅ with 4.7 OH per nm²", "r²SCAN+rVV10": -1.61, "rev-vdW-DF2": -1.4, "optB88-vdW": -1.68, "HSE06-D3(BJ)": -1.71, "ωB97M-V": -1.7}, {"member": "amorphous TiO₂ with 4.1 OH per nm²", "r²SCAN+rVV10": -2.24, "rev-vdW-DF2": -1.9, "optB88-vdW": -2.16, "HSE06-D3(BJ)": -2.42}, {"member": "amorphous WO₃ with 4.1 OH per nm² (a model of tungsten's native oxide)", "r²SCAN+rVV10": -1.03, "rev-vdW-DF2": -0.73, "optB88-vdW": -1.08, "HSE06-D3(BJ)": -0.93}, {"member": "bare C54-TiSi₂(001)", "r²SCAN+rVV10": -3.29, "rev-vdW-DF2": -3.07, "optB88-vdW": -3.13}, {"member": "bare Co(0001)", "r²SCAN+rVV10": -0.66, "rev-vdW-DF2": -0.55, "optB88-vdW": -0.78}, {"member": "bare Cu(111)", "r²SCAN+rVV10": -1.57, "rev-vdW-DF2": -1.01, "optB88-vdW": -1.14}, {"member": "bare Mo(110)", "note": "It binds more strongly beyond a barrier to its entry.", "r²SCAN+rVV10": -0.54, "rev-vdW-DF2": -0.45, "optB88-vdW": -0.65}, {"member": "bare Pt(111)", "r²SCAN+rVV10": -1.52, "rev-vdW-DF2": -1.09, "optB88-vdW": -1.21}, {"member": "bare Ru(0001)", "note": "It binds more strongly beyond a barrier to its entry.", "r²SCAN+rVV10": -0.44, "rev-vdW-DF2": -0.36, "optB88-vdW": -0.52}, {"member": "bare TiN(100)", "r²SCAN+rVV10": -2.06, "rev-vdW-DF2": -1.63, "optB88-vdW": -1.84}, {"member": "bare W(110)", "r²SCAN+rVV10": -0.62, "rev-vdW-DF2": -0.53, "optB88-vdW": -0.73}, {"member": "bare cubic TaN(100), distorted", "note": "It binds more strongly beyond a barrier to its entry. Our TaN(100) has only three planes, which may be too few. ", "r²SCAN+rVV10": -1.23, "rev-vdW-DF2": -0.96, "optB88-vdW": -1.15}]}, {"quantity": "the energy of the fastest reaction's top on the layer with one molecule missing, from the reactants, in eV"}]}